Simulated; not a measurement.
{"formula": "Y6As5F", "space_group": "C2/m", "property": "orbital make-up of the electronic states", "method": {"name": "r²SCAN, with Löwdin's projections of the states", "program": "our DFT code", "known_error": "In our tests on 61 crystals, our DFT code and VASP agreed within 0.05 eV on a centre and 1 point on a share nine times in ten, but another choice of orbitals often changes a share by 10 to 60% of itself, and typically moves a centre by 0.1 eV, or by 0.3 for an early metal's d and 0.7 for a metal's p."}, "notes": ["Our DFT code projects the states on free atoms' orbitals, made orthogonal by Löwdin's method, and our own script averages over energy, so counts and shares are approximate.", "A shell's centre is the mean energy of the middle 80% of its filled states, over all its element's atoms, and its marks are the means around their 10% and 90% points. Its count includes its share of the bonds, so a formally empty shell has one too.", "What a shell has below the lowest energy that is counted, as in the 2s bands of N, O and F, is left out, so its count can be short.", "Energies are from the Fermi level, and states are counted down to −12 eV, or −17 for As 4s. A shell may have gaps between its marks, so its centre is a mean and needn't be a level. Weight in a distant band can pull a mark far out, and the centre too.", "Densities of states are of both spins, and are converged to about 5%, except beside narrow peaks and in dips. Those at the Fermi level are averaged over about 0.1 eV, so beside a steep edge they take in its tail.", "The rest of the states lies in shells that aren't named, such as most elements' outer s, or in no orbital, as between the atoms. Most metals' empty p shells aren't projected on, so their neighbours' counts and shares take in part of that weight.", "The d shell of Y is wide enough to take in part of the neighbours' states, so its weight in the filled states and at the Fermi level can be too high."], "values": {"filled_shells": {"Y 4d": {"electrons_per_atom": 2.0, "centre_eV": -3.41, "lower_mark_eV": -9.3, "upper_mark_eV": -0.7}, "As 4s": {"electrons_per_atom": 1.5, "centre_eV": -11.31, "lower_mark_eV": -11.8, "upper_mark_eV": -10.9}, "As 4p": {"electrons_per_atom": 4.0, "centre_eV": -3.25, "lower_mark_eV": -4.5, "upper_mark_eV": -2.2}, "F 2p": {"electrons_per_atom": 5.7, "centre_eV": -7.08, "lower_mark_eV": -7.1, "upper_mark_eV": -6.9}}, "states_at_the_fermi_level_per_eV_per_atom": 0.29, "mean_states_per_eV_per_atom_in_ranges_from_the_fermi_level": {"−1.5 to 0 eV": 0.11, "−0.3 to 0 eV": 0.25, "0 to 0.3 eV": 0.36, "0 to 1.5 eV": 0.5}, "shares_at_the_fermi_level_percent": {"Y 4d": 85, "As 4p": 9, "F 2p": 1, "the rest": 5}, "states_at_the_fermi_level_per_eV_per_atom_of_its_element": {"Y 4d": 0.5, "As 4s": 0.002, "As 4p": 0.062, "F 2p": 0.036}}, "structure": {"cell": {"a": 7.039, "b": 12.164, "c": 7.034, "beta": 109.44}, "sites": [["Y", "4i", 0.2442, 0, 0.7555], ["Y", "8j", 0.2455, 0.17, 0.2469], ["As", "2a", 0, 0, 0], ["As", "4g", 0, 0.3348, 0], ["As", "4h", 0, 0.1669, 0.5], ["F", "2d", 0, 0.5, 0.5]], "relaxed_in": "r²SCAN", "starting_structure": "a guess, made by putting other elements into a known structure and scaling its cell"}, "ground_state": {"method": "r²SCAN", "program": "our DFT code", "energy_above_hull_meV_per_atom": 91, "magnetic_order": "none"}, "notes_on_the_results": {"notes": ["Within 1.5 eV of the Fermi level the density of states, per eV and atom and averaged over about 0.1 eV, is highest (0.69) at +0.70 eV. Unaveraged, it is under 0.002, as in a gap or a very light band, from about −1.44 to −1.19 eV."]}, "run_times": {"this_property": ["Our DFT code, r²SCAN single point with density of states (12 atoms, 6×6×6 k-mesh, 1,210-point k-mesh for the density of states): 2.2 min on 16 vCPUs (Intel Xeon)."]}}